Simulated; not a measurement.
{"property": "energy of slip along a plane", "host": "Zr", "host_structure": "hcp", "slip": "slip by 1/3[-1 2 -1 0] on (1 0 -1 0)", "condition": "−2% of biaxial strain", "series": ["The slip by 1/3[-1 2 -1 0] on (1 0 -1 0) in hcp Zr, by biaxial strain"], "definition": "It's the generalised stacking-fault energy: the excess over the perfect crystal, for each unit of area, as the crystal above a plane slips on that below. Its highest value is the unstable fault energy, and isn't a dislocation's Peierls barrier. On the straight path the atoms and the cell relax only along the normal. Its second half mirrors its first. No atom relaxes along the vector, and the plane keeps its smallest cell, so a lower route may exist. The strain lies in the fault's plane, and the crystal is free along the normal.", "method": "r²SCAN, with plane waves and PAW, in a leaning periodic cell of 16 atoms with no vacuum, and one slip plane in its 23 Å. The learned potential PET-MAD mapped 121 shifts, up to 1.1 Å to either side of the straight path, in the unstrained neutral crystal. It found no route over 4% lower, and r²SCAN's top fell by under 2% when it was shaken and freed sideways. The plane waves faded out smoothly about a cutoff of 300 eV, with Gaussian smearing of 0.2 eV, and energies are taken to zero width. It was relaxed on 15×9×2 k-points, and its energy is on 27×17×4. The DFT code's search for lower electronic states ran on each final structure, and included magnetic ones. PBEsol, RPBE and LDA repeated the highest points as single points on r²SCAN's structures, at 300, 300 and 300 eV. The structures were scaled by 0.986 for PBEsol, 1.007 for RPBE and 0.976 for LDA, which brings the pure host to that functional's own volume. There is no spin–orbit coupling, and no vibration or temperature. Neighbours are listed out to 3.89 Å, or to 1.22 times the nearest one's distance if that is more.", "known_errors": "The energy of slip hasn't been checked against measurements. Cells half as long again moved six curves' tops by 0.3% on average. A search on a wider grid, with about four times the points, found no lower unbroken path for any of 20 curves drawn at random. The effect of strain or of carriers hasn't been checked against measurements.", "geometry_r2SCAN": {"vector_in_the_printed_cells_ang": [-3.18, 0.0, 0.0], "its_length_ang": 3.18, "gap_between_the_atomic_planes_ang": 1.826}, "straight_path": {"highest_energy_mJ_per_m2": {"r2SCAN": 148, "PBEsol": 85.5, "RPBE": 132, "LDA": 51.6}, "agreement": "The methods agree on the sign. They span 96.4, or 92% of their mean size.", "its_share_of_the_vector": 0.31, "steepest_slope_r2SCAN_GPa": 2.29, "curve_r2SCAN": {"share_of_the_vector": [0.083, 0.167, 0.25, 0.31, 0.333, 0.417, 0.5], "energy_mJ_per_m2": [36.6, 91.1, 136, 148, 145, 92.6, 56.2], "restoring_stress_GPa": [2.06, 2.0, 1.03, -0.37, -1.0, -2.12, 0.0], "expansion_along_the_normal_ang": [0.02, 0.05, 0.1, 0.12, 0.13, 0.16, 0.17], "shortest_distance_across_the_plane_ang": ["Zr–Zr 3.14", "Zr–Zr 3.12", "Zr–Zr 3.07", "Zr–Zr 3.03", "Zr–Zr 3.02", "Zr–Zr 2.97", "Zr–Zr 2.95"]}, "at_the_highest_point_r2SCAN": {"on_the_coarser_mesh_mJ_per_m2": 146, "nearest_inequivalent_atoms": [{"element": "Zr", "height_ang": -4.91, "neighbours_ang": "2 Zr at 3.080, 6 Zr at 3.183, 2 Zr at 3.251, 2 Zr at 3.258"}, {"element": "Zr", "height_ang": -3.81, "neighbours_ang": "2 Zr at 3.060, 6 Zr at 3.183, 2 Zr at 3.281, 2 Zr at 3.318"}, {"element": "Zr", "height_ang": -2.08, "neighbours_ang": "1 Zr at 3.033, 2 Zr at 3.060, 2 Zr at 3.180, 4 Zr at 3.211, 2 Zr at 3.251"}, {"element": "Zr", "height_ang": -0.89, "neighbours_ang": "1 Zr at 3.033, 2 Zr at 3.180, 4 Zr at 3.211, 2 Zr at 3.247, 2 Zr at 3.318, 2 Zr at 3.793"}], "cell_ang": [[3.18, 0.0, 0.0], [0.0, 5.052, 0.0], [-0.986, 0.0, 23.042]], "atoms_ang": ["Zr 0.000 3.789 0.842", "Zr 1.590 1.263 1.907", "Zr 1.590 3.789 3.701", "Zr 0.000 1.263 4.783", "Zr 0.000 3.789 6.545", "Zr 1.590 1.263 7.653", "Zr 1.590 3.789 9.380", "Zr 0.000 1.263 10.565", "Zr 2.194 3.789 12.352", "Zr 0.604 1.263 13.537", "Zr 0.604 3.789 15.264", "Zr 2.194 1.263 16.373", "Zr 2.194 3.789 18.134", "Zr 0.604 1.263 19.216", "Zr 0.604 3.789 21.010", "Zr 2.194 1.263 22.075"]}}, "perfect_crystal_r2SCAN": {"space_group": "P6_3/mmc (194)", "unstrained_cell_to_which_the_indices_refer": {"a_ang": 3.245, "b_ang": 3.245, "c_ang": 5.155, "alpha": 90.0, "beta": 90.0, "gamma": 120.0}, "bulk_modulus_at_fixed_shape_and_sites_GPa": 95, "stress_xx_yy_zz_GPa_tension_positive": [-3.0, -3.4, 0.0], "atoms": [{"element": "Zr", "neighbours_ang": "2 Zr at 3.117, 4 Zr at 3.160, 2 Zr at 3.180, 4 Zr at 3.276"}]}, "run_times": ["r²SCAN relaxation of the perfect crystal, in the DFT code (2 atoms): 15 s on 8 vCPUs (AMD EPYC).", "a search of paths of slip on the learned potential PET-MAD (10 atoms): 21 s on 16 vCPUs (AMD EPYC).", "r²SCAN single points of the perfect crystal, in the DFT code (16 atoms): 226 s on 8 vCPUs (Intel Xeon).", "r²SCAN relaxations and single points along a slip, in the DFT code, 3 runs (16 atoms): 343 to 2,434 s each on 16 vCPUs (Intel Xeon 6975P-C, Intel Xeon Platinum 8488C).", "PBEsol search for the perfect crystal's volume, in the DFT code (2 atoms): 27 s on 8 vCPUs (Intel Xeon).", "PBEsol single points on r²SCAN's structures, in the DFT code (16 atoms): 200 s on 16 vCPUs (Intel Xeon).", "RPBE search for the perfect crystal's volume, in the DFT code (2 atoms): 25 s on 8 vCPUs (Intel Xeon).", "RPBE single points on r²SCAN's structures, in the DFT code (16 atoms): 106 s on 16 vCPUs (AMD EPYC).", "LDA search for the perfect crystal's volume, in the DFT code (2 atoms): 25 s on 8 vCPUs (Intel Xeon).", "LDA single points on r²SCAN's structures, in the DFT code (16 atoms): 177 s on 16 vCPUs (Intel Xeon 6975P-C)."]}